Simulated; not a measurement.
{"property": "segregation of a dopant, solute or vacancy to a planar fault", "host": "Si", "host_structure": "hexagonal-diamond", "fault": "I3 (T2) stacking fault on (0 0 0 1)", "guest": "Ti on a site of Si, neutral", "series": ["Guests on sites of Si at the I3 (T2) stacking fault on (0 0 0 1) in hexagonal-diamond Si"], "definition": "A segregation energy is that of the cell with the guest at a site, less that with it at the reference, 14.6 Å from the fault's middle. A negative one means that the fault binds the guest. The record is for this charge alone, which needn't be the stable one.", "method": "r²SCAN in VASP 6.6.1, with plane waves and PAW, in a fixed periodic cell of 240 sites, in which the faults lie 32 Å apart and the guest 13.3 Å from its images. The learned potential PET-MAD, which knows no charge, relaxed 24 starts, with the guest or its neighbours pushed off each site. r²SCAN relaxed every atom, from each ideal site, shaken and without symmetry. It took the PAW files Si and Ti_sv, and our own optimiser moved the atoms. Any Bader charges are critic2's, on VASP's grid, and any moments are within the PAW spheres. The plane waves had a cutoff of 350 eV, with Gaussian smearing of 0.01 eV, and energies are taken to zero width. The k-mesh was 2×2×1, shifted off Γ. Each final structure was run with and without spin, unless it had closed shells and a gap of over 0.4 eV, and the lower state kept. HSE06 and PBEsol repeated the main sites as single points on r²SCAN's structures, at 350 and 350 eV. The structures were scaled by 0.999 for PBEsol, which brings the pure host to that functional's own volume. HSE06 began from r²SCAN's spin, at the one k-point (¼, ¼, ¼) and with a coarser grid for the orbitals, and its energies add r²SCAN's change from those to its own mesh and grid. There is no spin–orbit coupling, and no vibration or temperature. Neighbours are listed out to 2.87 Å, or to 1.22 times the nearest one's distance if that is more. The clean fault's and the perfect crystal's values are from smaller cells, with their own meshes and cutoffs.", "known_errors": "No segregation energy has been checked against a measurement. Wider or longer cells moved ten guests' energies by 0.003 eV (3%) on average, and at most by 0.019. A search with about three times the starts, and harder shakes, changed one of 32 cases drawn at random by over 0.01 eV: an interstitial H, by 0.08. None of those guests had a lone pair. Any checks and tests that are quoted were made in another program, our DFT code, on like cells. On 33 cases in semiconductors, the two programs' segregation energies differed on average by 0.005 eV (2%) in r²SCAN and 0.004 (2%) in HSE06, and at most by 0.04 of 1.5 eV.", "segregation_energy_on_the_site_nearest_the_fault's_middle_eV": {"r2SCAN": 0.087, "HSE06": 0.074, "PBEsol": 0.087}, "lowest_site_near_the_fault": {"height_ang": -4.33, "segregation_energy_eV": {"r2SCAN": 0.069, "HSE06": 0.062, "PBEsol": 0.073}}, "sites": [{"height_ang": -1.19, "segregation_energy_eV": {"r2SCAN": 0.087, "HSE06": 0.074, "PBEsol": 0.087}, "r2SCAN": {"without_the_guest": {"stacking": "hexagonal", "neighbours_ang": "3 Si at 2.349, 1 Si at 2.372"}, "neighbours_ang": "1 Si at 2.492, 3 Si at 2.499", "move_off_the_site_ang": 0.03, "bader_charge_e": 1.2, "gap_on_a_mesh_that_misses_the_band_edges_eV": 0.81}}, {"height_ang": -1.98, "segregation_energy_eV": {"r2SCAN": 0.08, "HSE06": 0.074, "PBEsol": 0.086}, "r2SCAN": {"without_the_guest": {"stacking": "cubic", "neighbours_ang": "4 Si at 2.350"}, "neighbours_ang": "3 Si at 2.497, 1 Si at 2.507", "move_off_the_site_ang": 0.05, "bader_charge_e": 1.2, "gap_on_a_mesh_that_misses_the_band_edges_eV": 0.77}}, {"height_ang": -4.33, "segregation_energy_eV": {"r2SCAN": 0.069, "HSE06": 0.062, "PBEsol": 0.073}, "r2SCAN": {"without_the_guest": {"stacking": "cubic", "neighbours_ang": "4 Si at 2.350"}, "neighbours_ang": "3 Si at 2.497, 1 Si at 2.509", "move_off_the_site_ang": 0.05, "bader_charge_e": 1.2, "gap_on_a_mesh_that_misses_the_band_edges_eV": 0.76}}, {"height_ang": -5.13, "segregation_energy_eV": {"r2SCAN": 0.08}, "r2SCAN": {"without_the_guest": {"stacking": "hexagonal", "neighbours_ang": "3 Si at 2.349, 1 Si at 2.371"}, "neighbours_ang": "1 Si at 2.488, 3 Si at 2.498", "move_off_the_site_ang": 0.02, "bader_charge_e": 1.2, "gap_on_a_mesh_that_misses_the_band_edges_eV": 0.82}}, {"height_ang": -13.83, "segregation_energy_eV": {"r2SCAN": 0.002}, "r2SCAN": {"without_the_guest": {"stacking": "hexagonal", "neighbours_ang": "3 Si at 2.351, 1 Si at 2.369"}, "neighbours_ang": "4 Si at 2.501", "move_off_the_site_ang": 0.02, "bader_charge_e": 1.2, "gap_on_a_mesh_that_misses_the_band_edges_eV": 0.85}}, {"height_ang": 14.63, "role": "the reference", "stands_at_eV": 0.0, "r2SCAN": {"without_the_guest": {"stacking": "hexagonal", "neighbours_ang": "3 Si at 2.351, 1 Si at 2.369"}, "neighbours_ang": "4 Si at 2.501", "move_off_the_site_ang": 0.02, "bader_charge_e": 1.2, "gap_on_a_mesh_that_misses_the_band_edges_eV": 0.86}}], "change_in_the_fault's_energy_for_each_percent_of_those_sites_mJ_per_m2": {"about": "It's an estimate for dilute guests spread at random, with no segregation. One part sums the energies on the 8 atomic planes of Si nearest the fault, and is uncertain by about 0.5, from the reference alone. The other is from the fault's own stress, as each per cent changes the lattice by +0.151%, taken as alike along all axes.", "r2SCAN": 6.2, "its_parts": {"from_the_sites": 7.9}}, "relaxation_volume_at_the_reference_from_the_cell's_pressure_r2SCAN_ang3": 9.1, "clean_fault_r2SCAN": {"energy_mJ_per_m2": -84.4, "expansion_along_the_normal_ang": -0.052, "volume_for_each_site_ang3": 20.08}, "perfect_crystal_r2SCAN": {"space_group": "P6_3/mmc (194)", "unstrained_cell_to_which_the_indices_refer": {"a_ang": 3.829, "b_ang": 3.829, "c_ang": 6.337, "alpha": 90.0, "beta": 90.0, "gamma": 120.0}, "bulk_modulus_at_fixed_shape_and_sites_GPa": 97, "unstrained_gap_on_its_own_denser_mesh_eV": 0.62}, "structures_r2SCAN": {"about": "The atoms are those nearest the guest, in Å from it, with z along the fault's normal.", "cell_ang": [[11.487, -6.632, 0.0], [0.0, 13.264, 0.0], [0.0, 0.0, 31.632]], "at_a_height_of_-1.19_ang": ["Ti 0.000 0.000 0.000", "Si 0.001 0.000 2.492", "Si -2.025 -1.169 -0.883", "Si 0.001 2.338 -0.882", "Si 2.025 -1.168 -0.882", "Si -1.926 -3.341 -0.026", "Si -3.856 0.002 -0.026", "Si 1.931 3.339 -0.026", "Si 3.857 0.002 -0.026", "Si 1.928 -3.341 -0.026", "Si -1.929 3.340 -0.027", "Si -1.936 -1.117 3.172", "Si 0.000 2.237 3.171", "Si 1.937 -1.118 3.172", "Si -1.932 -1.116 -3.215", "Si 0.000 2.231 -3.215", "Si 1.932 -1.116 -3.215"], "at_the_reference": ["Ti 0.000 0.000 0.000", "Si 0.001 0.002 2.498", "Si -2.040 -1.176 -0.846", "Si 2.040 -1.175 -0.845", "Si 0.001 2.355 -0.846", "Si -1.927 -3.342 0.021", "Si 1.929 -3.343 0.021", "Si -3.859 0.005 0.021", "Si 3.861 0.005 0.021", "Si 1.934 3.343 0.021", "Si -1.931 3.344 0.021", "Si -1.935 -1.117 -3.188", "Si 1.938 -1.116 -3.188", "Si 0.001 2.238 -3.188", "Si -1.930 -1.113 3.213", "Si 1.932 -1.113 3.214", "Si 0.002 2.233 3.214", "Si 0.001 0.002 -3.942"]}, "run_times": ["r²SCAN relaxation of the perfect crystal, in VASP (4 atoms): 144 s on 16 vCPUs (AMD EPYC).", "r²SCAN relaxation of a fault, with single points of it and of the perfect crystal, in VASP (20 atoms): 182 s on 32 vCPUs (AMD EPYC).", "a search of a guest's sites and forms on the learned potential PET-MAD (240 atoms): 86 s on 16 vCPUs (Intel Xeon).", "r²SCAN runs of the wide cell without a guest, in VASP, 2 runs (240 atoms): 599 to 2,358 s each on 32 vCPUs (AMD EPYC).", "r²SCAN relaxation and single point of a guest at one site, in VASP, 6 runs (240 atoms): 1,424 to 3,366 s each on 32 vCPUs (AMD EPYC, Intel Xeon).", "HSE06 single points on r²SCAN's structures, in VASP, 4 runs (240 atoms): 1,482 to 2,333 s each on 32 vCPUs (AMD EPYC, Intel Xeon).", "PBEsol search for the perfect crystal's volume, in VASP (4 atoms): 27 s on 16 vCPUs (AMD EPYC).", "PBEsol single points on r²SCAN's structures, in VASP, 4 runs (240 atoms): 1,188 to 1,872 s each on 32 vCPUs (AMD EPYC, Intel Xeon)."]}